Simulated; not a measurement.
{"formula": "ZnSbF7", "space_group": "Imma", "property": "phonon spectrum", "method": {"name": "harmonic phonons by finite displacements in r²SCAN", "program": "The DFT code for the forces and phonopy 4.13 for the interpolation, with our own scripts for the force constants and sums", "known_error": "In our tests of r²SCAN on insulators without moments, the highest optical frequency at Γ, without any longitudinal shift, was typically 1.3% from the measured one (91 crystals) and the entropy at 298 K 1.2% (62), with nine in ten within about 6 and 4%, but one soft polar mode was 30% too low."}, "notes": ["The force constants are from frozen waves at 5 distinct wavevectors, on a superlattice that is at least 14 Å across.", "The LO–TO splitting is from Born charges and ε∞ found by perturbation theory with r²SCAN.", "The optical frequencies at Γ are without the shift of the longitudinal modes.", "The sums over the modes are given whether or not the crystal survives to each temperature, and leave out anharmonicity and thermal expansion.", "An instability between the calculated wavevectors could be missed, as could a weak one to a uniform strain.", "The Debye temperature is that of a Debye spectrum with the same mean frequency, and can lie far from the usual one, which rests on the sound waves.", "The dispersion's lines are in the reciprocal axes of the conventional cell, and run from Γ up to the wave that doubles the primitive cell. A point with * is interpolated, which is least sure for the lowest branches, and can make a real mode imaginary. At ζ = 0 the longitudinal modes have their shift for that direction.", "Wavevectors q are in the reciprocal axes of the conventional cell. After ≡ comes the shortest equivalent one.", "The values leave out spin–orbit coupling.", "The remaining notes are on the crystal's structure and ground state.", "The gap of a halide in r²SCAN is typically 25 to 35% too narrow, by our tests."], "structure": {"cell": {"a": 7.205, "b": 11.251, "c": 7.011}, "sites": [["Zn", "4c", 0.25, 0.25, 0.25], ["Sb", "4a", 0, 0, 0], ["F", "4e", 0, 0.25, 0.3286], ["F", "8h", 0, 0.0364, 0.7412], ["F", "16j", 0.1875, 0.118, 0.0432]], "relaxed_in": "r²SCAN", "starting_structure": "a guess, made by putting other elements into another crystal's structure, and relaxing or resizing it with learned potentials"}, "values": {"has_imaginary_modes": false, "highest_frequency_cm-1": 730, "optical_frequencies_at_gamma_cm-1": [49, 51, 54, 54, 69, 86, 86, 93, 117, 121, 126, 134, 135, 140, 148, 149, 152, 154, 167, 203, 203, 206, 213, 223, 246, 270, 271, 275, 286, 287, 292, 298, 305, 306, 316, 322, 379, 461, 515, 567, 584, 586, 594, 596, 602, 605, 612, 646, 648, 704, 710], "highest_longitudinal_frequency_at_gamma_cm-1": 730, "frequencies_at_zone_boundary_cm-1": {"q = (0, 0, 1) ≡ (0, 1, 0)": [20, 48, 50, 54, 56, 56, 63, 64, 69, 94, 99, 118, 119, 126, 132, 138, 157, 162, 175, 178, 184, 184, 191, 200, 204, 217, 236, 260, 261, 268, 276, 279, 287, 292, 293, 310, 310, 311, 317, 378, 493, 527, 532, 577, 579, 581, 584, 596, 646, 650, 651, 660, 704, 713], "q = (0, 1/2, 1/2)": [20, 29, 40, 42, 54, 55, 61, 65, 79, 88, 105, 110, 122, 129, 132, 141, 141, 146, 162, 162, 176, 184, 185, 208, 213, 220, 222, 252, 260, 275, 275, 283, 286, 301, 302, 302, 316, 317, 321, 381, 471, 530, 549, 567, 570, 589, 601, 603, 632, 635, 647, 647, 718, 718], "q = (1/2, 0, 1/2)": [24, 30, 44, 46, 48, 57, 74, 74, 78, 83, 110, 114, 115, 130, 135, 141, 144, 156, 158, 166, 176, 180, 193, 194, 211, 219, 251, 258, 266, 275, 278, 283, 285, 292, 301, 303, 310, 313, 317, 327, 522, 525, 543, 560, 565, 583, 595, 603, 622, 646, 647, 659, 713, 719], "q = (1/2, 1/2, 0)": [34, 34, 42, 42, 54, 54, 70, 70, 82, 82, 109, 109, 130, 130, 137, 137, 147, 147, 162, 162, 175, 175, 201, 201, 214, 214, 256, 256, 276, 276, 279, 279, 285, 285, 301, 301, 313, 313, 320, 320, 523, 523, 551, 551, 577, 577, 601, 601, 645, 645, 654, 654, 708, 708]}, "dispersion_cm-1": {"(ζ, 0, 0)": {"ζ = 0": [0, 0, 0, 49, 51, 54, 54, 69, 86, 86, 93, 117, 126, 134, 135, 140, 141, 148, 149, 152, 154, 169, 203, 206, 213, 218, 223, 246, 270, 271, 275, 286, 287, 292, 298, 305, 316, 317, 322, 379, 461, 515, 567, 584, 594, 596, 602, 604, 612, 646, 648, 658, 705, 710], "ζ = 1/2*": [28, 35, 40, 45, 47, 57, 66, 76, 78, 85, 106, 118, 121, 132, 134, 137, 150, 158, 163, 165, 168, 168, 200, 201, 212, 217, 252, 263, 267, 274, 280, 281, 284, 289, 298, 299, 315, 316, 319, 320, 521, 524, 544, 566, 569, 591, 593, 593, 645, 647, 653, 660, 707, 708], "ζ = 1": [20, 48, 50, 54, 56, 56, 63, 64, 69, 94, 99, 118, 119, 126, 132, 138, 157, 162, 175, 178, 184, 184, 191, 200, 204, 217, 236, 260, 261, 268, 276, 279, 287, 292, 293, 310, 310, 311, 317, 378, 493, 527, 532, 577, 579, 581, 584, 596, 646, 650, 651, 660, 704, 713]}, "(0, ζ, 0)": {"ζ = 0": [0, 0, 0, 50, 51, 54, 54, 69, 86, 86, 93, 117, 121, 126, 135, 140, 148, 149, 152, 154, 167, 182, 203, 203, 213, 223, 245, 246, 270, 271, 286, 287, 287, 292, 298, 306, 307, 317, 322, 379, 461, 515, 567, 584, 586, 594, 602, 605, 612, 646, 648, 653, 705, 711], "ζ = 1/2*": [27, 35, 39, 47, 55, 57, 59, 60, 76, 97, 99, 103, 119, 125, 134, 145, 158, 158, 164, 164, 171, 183, 193, 201, 208, 220, 242, 250, 269, 272, 279, 283, 289, 290, 298, 306, 309, 317, 317, 379, 473, 522, 558, 571, 581, 586, 595, 600, 638, 646, 649, 657, 704, 712], "ζ = 1": [20, 48, 50, 54, 56, 56, 63, 64, 69, 94, 99, 118, 119, 126, 132, 138, 157, 162, 175, 178, 184, 184, 191, 200, 204, 217, 236, 260, 261, 268, 276, 279, 287, 292, 293, 310, 310, 311, 317, 378, 493, 527, 532, 577, 579, 581, 584, 596, 646, 650, 651, 660, 704, 713]}, "(0, 0, ζ)": {"ζ = 0": [0, 0, 0, 49, 51, 54, 54, 69, 86, 86, 93, 117, 121, 129, 134, 135, 140, 148, 149, 152, 167, 178, 203, 205, 206, 213, 223, 246, 270, 271, 275, 286, 287, 298, 305, 306, 317, 322, 329, 384, 461, 515, 567, 584, 586, 594, 596, 605, 610, 612, 646, 648, 710, 730], "ζ = 1/2*": [29, 37, 37, 45, 51, 57, 58, 59, 83, 83, 103, 106, 120, 129, 131, 144, 154, 158, 161, 162, 167, 178, 194, 199, 210, 212, 225, 251, 267, 269, 275, 282, 289, 298, 304, 307, 313, 316, 323, 381, 473, 520, 562, 565, 575, 588, 591, 597, 635, 637, 646, 648, 714, 722], "ζ = 1": [20, 48, 50, 54, 56, 56, 63, 64, 69, 94, 99, 118, 119, 126, 132, 138, 157, 162, 175, 178, 184, 184, 191, 200, 204, 217, 236, 260, 261, 268, 276, 279, 287, 292, 293, 310, 310, 311, 317, 378, 493, 527, 532, 577, 579, 581, 584, 596, 646, 650, 651, 660, 704, 713]}}, "density_of_states": {"bin_width_cm-1": 40, "percent_of_modes": [4, 12, 6, 12, 9, 6, 9, 14, 2, 1, 0, 0, 2, 3, 9, 2, 6, 3, 0]}, "mean_frequency_cm-1": 290, "mean_frequency_by_element_cm-1": {"Zn": 183, "Sb": 243, "F": 312}, "debye_temperature_of_the_mean_frequency_K": 557, "widest_gap_cm-1": 77, "branch_groups": [{"branches": 40, "range_cm-1": [0, 384], "kinetic_energy_percent": {"F": 74, "Zn": 14, "Sb": 12}}, {"branches": 12, "range_cm-1": [461, 662], "kinetic_energy_percent": {"F": 91}}, {"branches": 2, "range_cm-1": [704, 730], "kinetic_energy_percent": {"F": 77, "Sb": 23}}], "zero_point_energy_meV_per_atom": 54.0, "vibrational_free_energy_meV_per_atom": {"50 K": 53, "100 K": 50, "200 K": 34, "298 K": 11, "600 K": -100, "1000 K": -304}, "vibrational_entropy_J_per_K_mol_atoms": {"50 K": 3.9, "100 K": 9.6, "200 K": 19.5, "298 K": 27.0, "600 K": 42.6, "1000 K": 54.9}, "isochoric_heat_capacity_J_per_K_mol_atoms": {"50 K": 5.7, "100 K": 11.1, "200 K": 17.3, "298 K": 20.4, "600 K": 23.5, "1000 K": 24.4}, "isochoric_specific_heat_at_298_K_J_per_g_K": 0.574, "mean_on_site_force_constant_N_per_m": {"Zn": 190, "Sb": 810, "F": 157}, "rms_displacement_along_one_axis_at_298_K_Å": {"Zn": 0.123, "Sb": 0.134, "F": 0.179}, "rms_displacement_along_one_axis_at_0_K_Å": {"Zn": 0.047, "Sb": 0.041, "F": 0.074}, "rms_displacement_by_axis_at_298_K_Å": {"Zn": {"a": 0.088, "b": 0.118, "c": 0.153}, "Sb": {"a": 0.123, "b": 0.127, "c": 0.149}, "F": {"a": 0.168, "b": 0.181, "c": 0.189}}}, "ground_state": {"method": "r²SCAN", "program": "dft", "energy_above_hull_meV_per_atom": 3, "magnetic_order": "none"}, "notes_on_the_results": {"notes": ["The zone's boundary is listed only where a wave doubles the cell. The softest mode there has 53% of its kinetic energy on Sb and 47% on F."]}, "run_times": {"this_property": ["r²SCAN single point (18 atoms, 4×4×4 k-mesh): 16 s on 4 vCPUs (AMD EPYC).", "r²SCAN single point, 75 runs: from 10 s (18 atoms, 4×4×4 k-mesh) to 29 s (36 atoms, 32 k-points) on 16 vCPUs (AMD EPYC), summing to 24 min.", "r²SCAN DFPT permittivity and Born charges with their ground state (18 atoms, 32 k-points, further k-points of its own for the field's response): 17 s on 16 vCPUs (AMD EPYC).", "phonopy, phonon spectrum and thermal properties from given force constants (18 atoms): 4 s on 4 vCPUs (AMD EPYC).", "phonopy, phonon density of states from given force constants (18 atoms): 2 s on 4 vCPUs (AMD EPYC).", "phonopy, phonon dispersion from given force constants (18 atoms): 2 s on 4 vCPUs (AMD EPYC).", "Together these used 6.5 vCPU-hours."]}}